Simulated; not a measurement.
{"property": "segregation of a dopant, solute or vacancy to a planar fault", "host": "NiAl", "host_structure": "B2", "fault": "antiphase boundary on (1 1 0), with a shift of 1/2[1 -1 1]", "guest": "Mn on a site of Al", "series": ["Guests on sites of Al at the antiphase boundary on (1 1 0), with a shift of 1/2[1 -1 1] in B2 NiAl"], "definition": "A segregation energy is that of the cell with the guest at a site, less that with it at the reference, 11.2 Å from the fault's middle. A negative one means that the fault binds the guest. As the clean fault relaxed, its two sides moved 0.8 Å sideways from the ideal structure's.", "method": "r²SCAN, with plane waves and PAW, in a fixed periodic cell of 144 sites, in which the faults lie 24 Å apart and the guest 8.1 Å from its images. The learned potential PET-MAD, which knows no charge, relaxed 15 starts, with the guest or its neighbours pushed off each site. r²SCAN relaxed every atom, from each ideal site, keeping each start's symmetry. The plane waves faded out smoothly about a cutoff of 480 eV, with Gaussian smearing of 0.2 eV, and energies are taken to zero width. It was relaxed on 3×3×1 k-points, and its energy is on 9×8×2. The DFT code's search for lower electronic states ran on each final structure, on the coarser mesh, and included magnetic ones. PBEsol and RPBE repeated the main sites as single points on r²SCAN's structures, at 360 and 360 eV. The structures were scaled by 0.999 for PBEsol and 1.018 for RPBE, which brings the pure host to that functional's own volume. There is no spin–orbit coupling, and no vibration or temperature. Neighbours are listed out to 3.03 Å, or to 1.22 times the nearest one's distance if that is more.", "known_errors": "These segregation energies haven't been checked against measurements. Wider or longer cells, or denser k-meshes, moved the energies of ten substitutional solutes in nonmagnetic elemental metals by 0.005 eV (5%) on average, and at most by 0.02. Larger cells weren't tried in compounds. A search with three times the starts and no symmetry changed one of 13 cases drawn at random, none of them an interstitial, by over 0.01 eV. That was Ni in TiN, by 0.06, which can leave its site in several directions. A metal's expansion is an estimate, corrected by the finer mesh's stress and a guessed stiffness, and can differ by 0.05 Å from its relaxed structure's.", "segregation_energy_on_the_site_nearest_the_fault's_middle_eV": {"r2SCAN": -0.073, "PBEsol": -0.08, "RPBE": -0.063}, "agreement": "The methods agree on the sign. They span 0.017, or 24% of their mean size.", "sites": [{"height_ang": -1.08, "segregation_energy_eV": {"r2SCAN": -0.073, "PBEsol": -0.08, "RPBE": -0.063}, "r2SCAN": {"without_the_guest": {"neighbours_ang": "2 Ni at 2.449, 2 Ni at 2.477, 2 Ni at 2.484, 1 Ni at 2.497, 2 Al at 2.736, 2 Al at 2.827, 2 Al at 2.864", "bader_charge_e": 1.84}, "neighbours_ang": "2 Ni at 2.508, 3 Ni at 2.515, 2 Ni at 2.521, 2 Al at 2.671, 1 Al at 2.823, 2 Al at 2.845, 1 Al at 2.855", "move_off_the_site_ang": 0.06, "bader_charge_e": 0.48, "moment_muB": 3.62, "segregation_on_the_coarser_mesh_eV": -0.028}}, {"height_ang": -3.05, "segregation_energy_eV": {"r2SCAN": -0.015, "PBEsol": -0.043, "RPBE": -0.025}, "r2SCAN": {"without_the_guest": {"neighbours_ang": "2 Ni at 2.468, 6 Ni at 2.481, 2 Al at 2.827, 3 Al at 2.863, 1 Al at 2.890", "bader_charge_e": 1.96}, "neighbours_ang": "2 Ni at 2.498, 6 Ni at 2.512, 2 Al at 2.803, 1 Al at 2.842, 2 Al at 2.851, 1 Al at 2.877", "move_off_the_site_ang": 0.01, "bader_charge_e": 0.59, "moment_muB": 3.61, "segregation_on_the_coarser_mesh_eV": 0.015}}, {"height_ang": -5.09, "segregation_energy_eV": {"r2SCAN": -0.002}, "r2SCAN": {"without_the_guest": {"neighbours_ang": "4 Ni at 2.478, 4 Ni at 2.482, 3 Al at 2.859, 2 Al at 2.864, 1 Al at 2.890", "bader_charge_e": 1.93}, "neighbours_ang": "2 Ni at 2.508, 5 Ni at 2.514, 1 Ni at 2.519, 1 Al at 2.832, 1 Al at 2.837, 1 Al at 2.842, 2 Al at 2.851, 1 Al at 2.878", "move_off_the_site_ang": 0.01, "bader_charge_e": 0.59, "moment_muB": 3.66, "segregation_on_the_coarser_mesh_eV": 0.01}}, {"height_ang": -9.14, "segregation_energy_eV": {"r2SCAN": 0.007}, "r2SCAN": {"without_the_guest": {"neighbours_ang": "8 Ni at 2.479, 5 Al at 2.864, 1 Al at 2.869", "bader_charge_e": 1.94}, "neighbours_ang": "8 Ni at 2.514, 3 Al at 2.843, 3 Al at 2.851", "move_off_the_site_ang": 0.0, "bader_charge_e": 0.6, "moment_muB": 3.66, "segregation_on_the_coarser_mesh_eV": 0.015}}, {"height_ang": -11.16, "role": "the reference", "stands_at_eV": 0.0, "r2SCAN": {"without_the_guest": {"neighbours_ang": "8 Ni at 2.481, 6 Al at 2.864", "bader_charge_e": 1.94}, "neighbours_ang": "8 Ni at 2.515, 4 Al at 2.844, 2 Al at 2.850", "move_off_the_site_ang": 0.0, "bader_charge_e": 0.6, "moment_muB": 3.66}}], "relaxation_volume_at_the_reference_from_the_cell's_pressure_r2SCAN_ang3": 1.2, "clean_fault_r2SCAN": {"energy_mJ_per_m2": 550, "expansion_along_the_normal_ang": 0.09, "volume_for_each_site_ang3": 11.79}, "perfect_crystal_r2SCAN": {"space_group": "Pm-3m (221)", "unstrained_cell_to_which_the_indices_refer": {"a_ang": 2.864, "b_ang": 2.864, "c_ang": 2.864, "alpha": 90.0, "beta": 90.0, "gamma": 90.0}, "bulk_modulus_at_fixed_shape_and_sites_GPa": 176}, "structures_r2SCAN": {"about": "The atoms are those nearest the guest, in Å from it, with z along the fault's normal.", "cell_ang": [[0.0, 8.1, 0.0], [-8.592, 0.0, 0.0], [-1.432, -2.842, 24.389]], "at_a_height_of_-1.08_ang": ["Mn 0.000 0.000 0.000", "Ni -1.464 -2.036 -0.014", "Ni 1.465 -2.037 -0.014", "Ni -1.443 2.060 -0.007", "Ni 1.442 2.060 -0.007", "Ni 0.001 1.315 2.145", "Ni 1.433 0.025 -2.073", "Ni -1.433 0.026 -2.074", "Al -1.426 -0.743 2.132", "Al 1.428 -0.744 2.132", "Al 0.000 -1.989 -2.004", "Al 2.844 0.025 -0.063", "Al -2.844 0.026 -0.063", "Al 0.000 2.036 -2.002", "Ni 0.000 -2.756 2.098", "Ni 2.854 1.282 2.100", "Ni -2.853 1.283 2.100", "Al 0.000 -4.026 -0.056", "Al 2.866 -1.999 -2.030", "Al -2.865 -1.999 -2.030", "Al -2.864 2.049 -2.026", "Al 2.864 2.049 -2.026", "Al 0.000 0.048 -4.079", "Ni 0.001 -0.745 4.135", "Al -1.432 3.316 2.147", "Al 1.435 3.316 2.147", "Ni -2.873 -2.770 2.114", "Ni 2.875 -2.770 2.113", "Al -1.435 1.281 4.122", "Al 1.437 1.281 4.122"], "at_the_reference": ["Mn 0.000 0.000 0.000", "Ni 1.454 2.050 0.001", "Ni -1.455 -2.050 0.003", "Ni 1.455 -2.051 0.002", "Ni -1.455 2.051 0.002", "Ni -1.454 -0.003 2.054", "Ni 1.453 -0.004 2.053", "Ni -1.453 0.002 -2.054", "Ni 1.454 0.001 -2.054", "Al 0.000 2.009 2.011", "Al 0.000 -2.009 -2.011", "Al 0.000 2.012 -2.012", "Al 0.000 -2.012 2.012", "Al 2.850 0.000 0.001", "Al -2.850 0.000 0.000", "Al 0.000 4.050 0.001", "Al 0.000 0.003 -4.054", "Al 2.867 2.024 2.029", "Al 2.868 -2.024 -2.029", "Al -2.868 2.024 2.029", "Al -2.867 -2.024 -2.029", "Al 2.867 -2.027 2.029", "Al 2.868 2.027 -2.029", "Al -2.868 2.027 -2.029", "Al -2.867 -2.027 2.029", "Al -0.001 0.005 4.059"]}, "run_times": ["r²SCAN relaxation of the perfect crystal, in the DFT code (2 atoms): 16 s on 8 vCPUs (AMD EPYC).", "a search of a boundary's structures on the learned potential PET-MAD (24 atoms): 40 s on 16 vCPUs (AMD EPYC).", "r²SCAN relaxation of a fault, with single points of it and of the perfect crystal, in the DFT code (24 atoms): 543 s on 16 vCPUs (AMD EPYC).", "a search of a guest's sites and forms on the learned potential PET-MAD (144 atoms): 48 s on 16 vCPUs (AMD EPYC).", "r²SCAN runs of the wide cell without a guest, in the DFT code, 2 runs (144 atoms): 392 to 497 s each on 16 vCPUs (AMD EPYC).", "r²SCAN relaxation and single point of a guest at one site, in the DFT code, 5 runs (144 atoms): 59 to 69 s each on one H200.", "PBEsol search for the perfect crystal's volume, in the DFT code (2 atoms): 5 s on 8 vCPUs (AMD EPYC).", "PBEsol single points on r²SCAN's structures, in the DFT code, 3 runs (144 atoms): 543 to 719 s each on 32 vCPUs (AMD EPYC, Intel Xeon).", "RPBE search for the perfect crystal's volume, in the DFT code (2 atoms): 7 s on 8 vCPUs (AMD EPYC).", "RPBE single points on r²SCAN's structures, in the DFT code, 3 runs (144 atoms): 464 to 571 s each on 32 vCPUs (AMD EPYC)."]}